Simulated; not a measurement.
{"property": "migration barrier, by several methods", "host": "HfO2", "host_structure": "polar orthorhombic", "defect": "vacancy of Hf", "charge": -4, "unpaired_electrons": 0, "definition": "One hop of an atom of Hf into the fully charged vacancy, over the shortest distance between two sites of that element (in r²SCAN's perfect crystal, 3.41 Å), counted from the lower of its two ends. It had one elastic band, and no other path or form was sought, so it needn't be the barrier to long-range diffusion. That charge needn't be the stable one.", "in_every_method": "The structures are r²SCAN's, in fixed supercells on the host's r²SCAN lattice, and the other methods' values are at those. A method shares the doubts of those that it builds on. There is no zero-point, thermal or spin–orbit term, and the two functionals have no added dispersion term. The supercells have no spin polarisation. A charged cell has a uniform background, and no correction, which would nearly cancel in a barrier.", "check_against_measurements": "The measured barriers were in cubic halides, LiH, MgO and SrTiO₃, and all but one were under 1 eV, so they say little of other oxides, nitrides or higher charges, whose errors may be several times as large.", "methods": [{"method": "r²SCAN", "program": "dft", "how": "Plane-wave PAW DFT at 520 eV, in 288 sites. The structures were relaxed with Γ alone, and the value is from single points with one mean-value k-point.", "known_error": "It missed 18 measured barriers of vacancies in simple salts and oxides by 0.10 eV on average (at worst 0.34 too low).", "barrier_eV": 2.83, "energies_of_the_band's_images_as_relaxed_eV": [0.0, 1.62, 2.08, 2.83, 1.84, 1.02, 0.0]}, {"method": "HSE06", "program": "dft", "how": "r²SCAN's value, plus the change from r²SCAN to HSE06 in self-consistent single points, in 96 sites at 520 eV with 2×2×2 k-points.", "known_error": "It missed 18 measured barriers of vacancies in simple salts and oxides by 0.12 eV on average (at worst 0.38 too low).", "barrier_eV": 2.89}, {"method": "RPA+ on r²SCAN's orbitals", "program": "dft", "how": "r²SCAN's value, plus the change from r²SCAN to exact exchange with random-phase correlation and a local short-range correction, evaluated once on r²SCAN's orbitals. That is for the whole cell of 96 sites at 500 eV, without the cores' correlation, at the one k-point (½, ½, 0).", "known_error": "It missed 18 measured barriers of vacancies in simple salts and oxides by 0.09 eV on average (at worst 0.33 too low). Another k-point moved its change by up to 0.24 eV in a test with a small gap, and by 0.03 or less in four others.", "barrier_eV": 2.97, "each_run_with_its_scf": ["56.8 minutes on 60 vCPUs, with 37 GiB", "57.9 minutes on 60 vCPUs, with 37 GiB"]}, {"method": "RPA+ on HSE06's orbitals", "program": "dft", "how": "HSE06's value, plus the change from HSE06 to exact exchange with random-phase correlation and a local short-range correction, evaluated once on HSE06's orbitals. That is for the whole cell of 96 sites at 500 eV, without the cores' correlation, at the one k-point (½, ½, 0).", "known_error": "It missed 18 measured barriers of vacancies in simple salts and oxides by 0.09 eV on average (at worst 0.34 too low). Other k-points moved its change by up to 0.05 eV in five hops in Si and Ge.", "barrier_eV": 3.0, "each_run_with_its_scf": ["78.1 minutes on 60 vCPUs, with 58 GiB", "73.8 minutes on 60 vCPUs, with 58 GiB"]}, {"method": "CCSD(T) embedded in RPA+", "program": "dft", "how": "The value in RPA+ on HSE06's orbitals, plus the change when coupled cluster with singles, doubles and perturbative triples replaces it for a region around the defect, in the same cell and at the same k-point. It keeps about 8 to 11 virtual natural orbitals for each occupied one, with an MP2 correction for more. The rest of the crystal stays in RPA+.", "known_error": "It missed 18 measured barriers of vacancies in simple salts and oxides by 0.09 eV on average (at worst 0.34 too low). A larger region or more virtual orbitals moved it by up to 0.03 eV in five simple closed-shell hops.", "why_null": "It wasn't run, since a region of whole shells, with all the nearest neighbours of the atoms that change, would have over about 48 occupied orbitals, the limit that was set for these machines' memory.", "barrier_eV": null}], "structures": {"about": "r²SCAN's places in the smaller cell, in Å, of the atoms near the change, at the minimum and then at the saddle, where like atoms are paired by nearness.", "unit_cell_ang": [[0.0, 5.03, 0.0], [0.0, 0.0, 5.059], [5.246, 0.0, 0.0]], "supercell_ang": [[10.493, 0.0, 0.0], [5.246, 10.061, 0.0], [5.246, 0.0, 10.118]], "atoms": ["Hf 0.00 0.00 0.00 → 1.22 0.35 0.90", "O 0.39 1.09 1.63 → 0.25 0.93 2.43", "Hf -0.38 2.65 2.46 → -0.51 2.76 2.59", "O 0.99 -1.56 1.08 → 1.18 -1.58 1.20", "O 3.13 1.79 1.72 → 2.80 1.49 1.46", "O 1.68 1.01 -0.85 → 1.70 1.13 -0.92", "O -0.96 1.68 -0.77 → -0.81 1.80 -0.57", "O -1.50 -0.93 1.20 → -1.50 -1.01 1.22", "O 0.99 -1.36 -1.40 → 1.14 -1.45 -1.40", "O -1.67 -1.00 -1.33 → -1.78 -1.12 -1.46", "O -0.94 1.66 4.28 → -0.96 1.77 4.49", "Hf 0.00 -0.04 4.98 → 0.00 0.00 4.92", "O -2.22 1.73 1.80 → -2.24 1.75 1.86", "O 1.17 3.72 1.21 → 1.13 3.61 1.22", "O 1.68 0.96 4.71 → 1.75 0.92 4.86", "O 0.93 -1.49 3.82 → 0.92 -1.51 3.81", "O -1.62 -0.99 3.71 → -1.65 -0.99 3.71", "Hf 2.55 2.61 0.04 → 2.60 2.82 -0.15", "O 3.91 -1.15 1.08 → 3.87 -1.14 1.02", "O 0.99 3.63 3.75 → 0.94 3.66 3.79", "Hf 2.53 -2.30 -0.01 → 2.59 -2.38 -0.13"]}, "run_times": ["r²SCAN relaxation of the crystal, in the DFT code (12 atoms): 36 s on 16 vCPUs (AMD EPYC).", "r²SCAN relaxation, in the DFT code, 4 runs (95 to 287 atoms): 31 to 161 s each on 16 vCPUs (AMD EPYC).", "r²SCAN elastic band, in the DFT code, 2 runs (95 to 287 atoms): 104 to 397 s each on 32 vCPUs (AMD EPYC, Intel Xeon).", "r²SCAN single point, in the DFT code, 4 runs (95 to 287 atoms): 39 to 139 s each on 16 vCPUs (AMD EPYC).", "HSE06 single point, in the DFT code, 2 runs (95 atoms): 197 to 219 s each on 16 vCPUs (AMD EPYC).", "RPA+ single point on r²SCAN's orbitals, in the DFT code, 2 runs (95 atoms): 3,408 to 3,477 s each on 60 vCPUs (AMD EPYC, Intel Xeon).", "RPA+ single point on HSE06's orbitals, in the DFT code, 2 runs (95 atoms): 4,433 to 4,686 s each on 60 vCPUs (Intel Xeon)."]}